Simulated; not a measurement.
{"reaction": "Ti(N(CH3)2)2Cl2 + BH3 → TiH(N(CH3)2)Cl2 + BH2N(CH3)2", "what": "Exchange of ligands in the gas: N(CH3)2 on Ti changes places with H on the B of BH3.", "about": "One reaction of two uncharged molecules in the gas. The first is a precursor for atomic layer or chemical vapour deposition, a fragment of one or the product of its earlier exchanges, and the other a co-reactant, etchant, by-product or radical that it may meet. Such reactions run where doses overlap, and are only analogues of those on a surface. The reaction was listed by rule, so the same pair may react faster in another way, and its molecules may never have been made. Each is taken as a monomer, though some, such as BH3 and many of Al's, dimerise. Formulas show which atoms are joined, and no multiple bonds.", "method": {"program": "PySCF 2.15.1, in Gaussian basis sets with density fitting. Elements beyond Kr have scalar-relativistic core potentials, and lighter ones no relativity.", "search": "The learned potential OrbMol-v2 searched each molecule's shapes, conformers and spins. It sought the path from random guesses with the bonds half made, and by drawing the free molecules together, and followed each saddle down on both sides. Isomers of one complex are taken to interconvert freely.", "structures": "The lowest few forms of each molecule and the lowest path's saddles were relaxed in ωB97X-D3(BJ), in def2-TZVP with def2-SVP on C and H. So were that path's intermediates, and the reactants' complex and the deepest one where the potential binds them by over 34 kJ/mol, in one whole spin. That functional also gave the harmonic vibrations (by finite differences), the dipoles, the Mayer bond orders and the Hirshfeld charges, whose free atoms are spherical, spin-restricted Hartree–Fock ones.", "energies": "Single points on those structures in def2-TZVPD, with no counterpoise correction. ωB97M-V is the main method, and each molecule has the spin that is lowest in it. Open shells are unrestricted, and so is a singlet saddle, pair's complex or molecule with a partly filled d shell, where ωB97X-D3(BJ) finds that lower. Those states were tested for stability only in that functional, from which the others start. The d⁰ molecules of Cr, Ru and Os were tested too, unless a doubt says otherwise, but are taken as open shells only where all four functionals prefer that by 8 kJ/mol or more, since exact exchange favours it. Other singlet molecules are restricted and untested. r²SCAN has no exact exchange, and usually puts barriers too low. Spin–orbit coupling is left out, but for the levels of free O, OH and halogen atoms, which are from separate first-order PBE0 runs in our DFT code.", "CCSD(T)": "On restricted Hartree–Fock orbitals with a frozen core, in def2-TZVPP, plus MP2's change on going to def2-QZVPP. It isn't extrapolated to a complete basis. Transition metals' outer s and p shells, and the d shells of Ga to Br and In to I, are correlated in these valence bases with no counterpoise correction, which overbinds their saddles and complexes (by up to 26 kJ/mol, or 39%, in a few tests in MP2).", "thermal_terms": "Ideal gases at 1 bar, of rigid rotors with unscaled harmonic vibrations, each in one conformer. The entropy of modes under about 100 cm⁻¹ is damped by Grimme's formula. All the methods share these terms.", "rates": "Transition-state theory from the free reactants over each saddle, with Eckart's tunnelling. That is in series with their meeting, as hard spheres 5 Å across, and with the products' parting, by detailed balance with such a meeting (or for a single product, with its falling apart at kT/h). They're forward rates, in the limit of high pressure, with any complex in a steady state. An error of 10 kJ/mol changes one eightfold at 300 °C. The shared entropies' error can be tenfold too, and isn't in the spread."}, "known_errors": ["Against measurements on small molecules, ωB97M-V missed three of our five marks. Its reaction enthalpies are off by 7 kJ/mol on average (8%) in 27 cases with no transition metal, which passed, and by 20 (24%) in 14 with one, which missed. Its 16 rates of abstraction are off threefold on average, which passed. Its 12 other rates are off twentyfold, and their changes between like cases by 106%, which missed. The worst are its only two of transition metals: Ti(NMe2)4 with NH3 is ten million times too slow, for no known reason, and Fe(CO)4 with H2, which changes spin, 20,000 times too fast. Its 20 activation energies are off by 7 kJ/mol (42%), which missed. In that order CCSD(T), which lacks that Ti case, is off by 6%, 16%, elevenfold, eightfold and 21%. Four more cases have no calculated rate. Nearly all the rates are of silanes and germanes, and none is of Mo, W, Ru, Rh or Ir, nor of an exchange between centres, a silylation, an addition to an oxo or a transfer of O.", "In 47 random cases with a rate, most of them small, a separate search from other random starts gave one over ten times higher in 1 (2%), by 300,000 times, and over ten times lower in 2.", "DFT refines only the potential's lowest saddle for a stage, unless that fails. "], "molecules": {"Ti(N(CH3)2)2Cl2": {"spin": "singlet", "reacting_bonds": ["Ti–N 1.84 Å, order 1.15"], "dipole_D": 4.69, "symmetry_number": 1}, "BH3": {"spin": "singlet", "reacting_bonds": ["B–H 1.20 Å, order 0.98"], "charges_e": ["B +0.18"], "dipole_D": 0.0, "symmetry_number": 6}, "TiH(N(CH3)2)Cl2": {"spin": "singlet", "reacting_bonds": ["Ti–H 1.67 Å, order 0.95"], "dipole_D": 4.1, "symmetry_number": 1}, "BH2N(CH3)2": {"spin": "singlet", "reacting_bonds": ["B–N 1.39 Å, order 1.45"], "charges_e": ["B +0.10"], "dipole_D": 2.03, "symmetry_number": 2}}, "reaction_enthalpy_at_298_K_kJ_mol": {"ωB97M-V": -47.4, "PW6B95-D3(BJ)": -42.7, "PBE0-D3(BJ)": -40.8, "r²SCAN-D4": -33.5, "CCSD(T)": -30.2, "range": "17.2 kJ/mol, 44% of their mean size", "signs": "agree"}, "of_which_zero_point_kJ_mol": 8.4, "reaction_entropy_at_298_K_J_mol_K": 18.4, "ωB97M-V_reaction_free_energy_at_1_bar_kJ_mol": {"100 °C": -54.8, "200 °C": -57.3, "300 °C": -59.9, "400 °C": -62.4}, "paths": [{"whole_spin": "singlet", "tries": 88, "path": "The lowest found. A lower one may exist.", "stages": [{"no_barrier": "On the potential the free reactants can fall together into an intermediate with both the old and the new bonds with no barrier. ωB97X-D3(BJ) single points at 18 places on that approach, from +3 to -180 kJ/mol over those molecules in their lowest spins, show none over 4 kJ/mol, though one between two of them wouldn't show, and that functional and basis tend to bind more than ωB97M-V does."}, {"no_barrier": "On the potential the free products can fall together into an intermediate with both the old and the new bonds with no barrier. ωB97X-D3(BJ) single points at 20 places on that approach, from +3 to -145 kJ/mol over those molecules in their lowest spins, show none over 4 kJ/mol, though one between two of them wouldn't show, and that functional and basis tend to bind more than ωB97M-V does."}], "lowest_complexes_found": [{"what": "an intermediate with both the old and the new bonds", "enthalpy_over_the_free_reactants_at_298_K_kJ_mol": {"ωB97M-V": -162.8, "PW6B95-D3(BJ)": -175.2, "PBE0-D3(BJ)": -177.0, "r²SCAN-D4": -169.7, "range": "14.2 kJ/mol, 8% of their mean size", "signs": "agree"}, "entropy_at_298_K_J_mol_K": -190.2, "parting": ["Ti–N 2.12 Å, order 0.48", "B–H 1.26 Å, order 0.71"], "forming": ["Ti–H 2.02 Å, order 0.21", "B–N 1.53 Å, order 0.89"], "other_bonds_between_the_two": ["Ti–B 2.22 Å, order 0.40", "Ti–H 2.02 Å, order 0.21"], "charge_on_the_first_reactants_atoms_e": 0.14}, {"what": "the reactants' complex", "enthalpy_over_the_free_reactants_at_298_K_kJ_mol": {"ωB97M-V": -56.9, "PW6B95-D3(BJ)": -67.9, "PBE0-D3(BJ)": -72.2, "r²SCAN-D4": -67.2, "range": "15.3 kJ/mol, 23% of their mean size", "signs": "agree"}, "entropy_at_298_K_J_mol_K": -157.2, "parting": ["Ti–N 1.84 Å, order 1.17", "B–H 1.25 Å, order 0.66"], "forming": ["Ti–H 1.93 Å, order 0.26", "B–N 3.43 Å, order 0.00"], "other_bonds_between_the_two": ["Ti–B 2.64 Å, order 0.17", "Cl–B 1.95 Å, order 0.71"], "charge_on_the_first_reactants_atoms_e": 0.23}]}], "rates": {"no_saddle": "The methods enter only by the reaction's free energy, so their agreement says nothing of the rate's error.", "°C": [100, 200, 300, 400], "log10_rate_constant_cm3_per_molecule_and_s": {"hard spheres": [-9.2, -9.2, -9.1, -9.1]}, "ωB97M-V_log10_chance_per_collision": [0.0, 0.0, 0.0, 0.0], "ωB97M-V_limited_at_300_°C_by": "the reactants' meeting, so this is only a ceiling, and the need to line up can make the real rate far lower"}, "run_times": ["search over shapes, conformers and spins, with the learned potential OrbMol-v2, 4 runs (4 to 21 atoms): 12 to 84 s each on 4 vCPUs (AMD EPYC).", "ωB97X-D3(BJ) relaxations and vibrations, and single points in four functionals, in PySCF, 2 runs (13 to 21 atoms): 559 to 2,539 s each on 8 vCPUs (AMD EPYC, Intel Xeon).", "ωB97X-D3(BJ) relaxations and vibrations, and single points in four functionals, in PySCF, 2 runs (4 to 12 atoms): 14 to 255 s each on 4 vCPUs (AMD EPYC).", "search for a reaction's path, with the learned potential OrbMol-v2 (25 atoms): 587 s on 16 vCPUs (Intel Xeon).", "ωB97X-D3(BJ) single points along a path, in PySCF, 2 runs (25 atoms): 407 to 456 s each on 16 vCPUs (AMD EPYC, Intel Xeon).", "ωB97X-D3(BJ) relaxation of a complex, its vibrations, and single points in four functionals, in PySCF, 2 runs (25 atoms): 1,772 to 2,597 s each on 16 vCPUs (AMD EPYC).", "CCSD(T) in a triple-zeta basis, and MP2 in that and a quadruple-zeta one, in PySCF (21 atoms): 10,412 s on 32 vCPUs (AMD EPYC).", "CCSD(T) in a triple-zeta basis, and MP2 in that and a quadruple-zeta one, in PySCF (4 atoms): 5 s on 4 vCPUs (AMD EPYC).", "CCSD(T) in a triple-zeta basis, and MP2 in that and a quadruple-zeta one, in PySCF (13 atoms): 1,582 s on 16 vCPUs (AMD EPYC).", "CCSD(T) in a triple-zeta basis, and MP2 in that and a quadruple-zeta one, in PySCF (12 atoms): 326 s on 8 vCPUs (Intel Xeon)."]}